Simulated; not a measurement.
{"material": "P-62m CaAgAs(10-10) on R-3m Bi₂Te₂S(0001)", "family": "junctions of semiconductors and insulators", "design": {"substrate": "Bi2Te2S", "film": "CaAgAs", "fit": 1}, "method": "One abrupt interface between two stoichiometric slabs in vacuum, at 0 K, with the film strained to the substrate. Indices are on the axes of each space group's standard setting. Each crystal was relaxed beforehand in r²SCAN+rVV10 in VASP. The learned potential PET-MAD ranked its faces and endings, and with D3 chose the arrangement, and but for magnetic metals and some other magnets set the film's thinning and inner displacements and each slab's far face, which DFT holds as they are. r²SCAN+rVV10 in our DFT code (PAW, 480 eV, dipole correction) relaxed up to 6 Å on each side of the interface, and the same atoms of each slab alone, for up to three pairs of endings. The values are those of the pair with the highest work of separation less the cost of its two cuts, which is the potential's less what the bare slabs gain in DFT. Band edges are those of the unstrained bulk crystals in HSE06, plus any spin–orbit shift, lined up by the atoms' potentials in each slab's middle, and followed to the interface along any field there. The spin–orbit shifts of Bi₂Te₂S and CaAgAs are HSE06's own, on that build. They're how far the whole zone's edges move, against the mean potential, when the coupling is turned on.", "check_against_measurements": {"summary": "The valence offsets were compared with published measurements on 103 pairs, whatever face was measured, and the conduction offsets on 40, many of them derived from measured gaps. They were 0.91 and 0.93 eV off (root mean square). Half of the valence offsets were within 0.38 eV, but 19 missed by over 1 eV, and the worst by 3.9 eV. Sorted afterwards, those with a face that is said to be made neutral by a partly filled plane, or with a warning of a field, did no better than predicting no change, and those with a gap of over 6 eV were about 1.2 eV off. The work and the dipole are unchecked. About a fifth of the library was added after this comparison: most of its magnets, ordered alloys and semimetals, every crystal of over 24 atoms, and those with Pr, Nd or a noble gas.", "properties": {"valence offset": {"bar": "missed, with a mean error in a change of 0.92 eV, against a bar of 0.35 and 1.76 for predicting no change", "least_change_taken_as_resolved": "0.95 eV"}, "conduction offset": {"bar": "missed, with a mean error in a change of 0.70 eV, against a bar of 0.35 and 1.42 for predicting no change", "least_change_taken_as_resolved": "0.95 eV"}}}, "known_limit": "Our DFT code often warns that a k-mesh, which is shifted off Γ, lacks the crystal's symmetry. For 107 bulk crystals with that warning, the HSE06 gaps were within 0.1 eV of VASP's. Its effect on the slabs is untested.", "warnings": ["Nothing tests how far the two crystals would react in time, or whether this interface could be grown. Other faces, endings or oxygen contents can give very different values."], "caution": "Some of these results are doubtful; see the notes after them.", "substrate": {"formula": "Bi2Te2S", "space_group": "R-3m", "lattice_lengths_A": [4.259, 4.259, 30.581], "face": "(0001)", "cells_in_the_ending": 1, "outer_planes_before_relaxing": "Te, Bi at 1.8 Å", "on_the_relaxed_bare_face": "each element's outermost atom lies at a depth of 0.0 Å for Te, 1.8 Å for Bi and 3.5 Å for S", "hse06_gap_eV": 0.14, "r2scan_rvv10_gap_without_spin_orbit_coupling_eV": 0.61, "spin_orbit_coupling_included": true, "bare_ionisation_energy_eV": 5.33, "bare_electron_affinity_eV": 5.19}, "film": {"formula": "CaAgAs", "space_group": "P-62m", "lattice_lengths_A": [7.18, 7.18, 4.264], "face": "(10-10)", "cells_in_the_ending": 1, "outer_planes_before_relaxing": "CaAgAs, Ag at 1.6 Å, As at 2.1 Å, Ca at 2.6 Å", "on_the_relaxed_bare_face": "each element's outermost atom lies at a depth of 0.0 Å for As, 0.1 Å for Ca and 0.2 Å for Ag", "note": "The lattice lengths are the unstrained crystal's, and the bare levels the strained film's.", "hse06_gap_eV": 0.06, "r2scan_rvv10_gap_without_spin_orbit_coupling_eV": 0.1, "spin_orbit_coupling_included": true, "bare_ionisation_energy_eV": 3.29, "bare_electron_affinity_eV": 3.23}, "fit": "1 cell of CaAgAs(10-10) on 2 of Bi₂Te₂S(0001), with [0001] along [1-210], in 31.4 Å² and 66 atoms; the film is strained by +2.7% and −0.1% in the plane and −0.7% along its normal", "values": {"valence_offset_eV": null, "conduction_offset_eV": null, "work_of_separation_J_per_m2": 0.7, "shortest_distance_across_A": 3.17, "interface_dipole_eV": null, "alignment": null}, "standard_errors": {"work_of_separation_J_per_m2": 0.01, "valence_offset_eV": null, "conduction_offset_eV": null, "interface_dipole_eV": null, "shortest_distance_across_A": 0.11}, "definitions": {"valence_offset_eV": "The film's valence edge less the substrate's.", "conduction_offset_eV": "The film's conduction edge less the substrate's.", "work_of_separation_J_per_m2": "The energy to part the interface into two relaxed slabs, with the film still strained.", "shortest_distance_across_A": "The shortest distance between an atom of the substrate and one of the film.", "interface_dipole_eV": "How far joining raises the film's levels against the substrate's, from where a common vacuum level puts them.", "standard_errors": "Rough allowances for tied endings, a field in a slab, charge in r²SCAN's bands or a semimetal's gap on the k-mesh. They aren't statistical, and leave out the method's own error."}, "search": ["the learned potential PET-MAD, with D3's dispersion, relaxed 48 placings of 3 pairs of endings, and has a work of separation of 0.84 J/m² for this one", "Bi₂Te₂S ends, before relaxing and in one cell of its face, in Te, Bi at 1.8 Å", "CaAgAs ends, before relaxing and in one cell of its face, in CaAgAs, Ag at 1.6 Å, As at 2.1 Å, Ca at 2.6 Å"], "other_endings": null, "bonding": "shortest distance across 3.17 Å (As–Te, the film's atom first); contacts within 1.17 times their covalent radii and 0.7 Å of both atoms' shortest: Ag–Te 3.2 per nm² at 3.26 Å, Ca–Te 9.5 per nm² at 3.31–3.42 Å", "structure": {"cell_A": [[4.259, 0.0, 0.0], [0.0, 7.377, 0.0], [0.0, 0.0, 67.2]], "symbols": "Te Bi S Bi Te Te Bi S Bi Te Te Bi S Bi Te Te Bi S Bi Te Te Bi S Bi Te Te Bi S Bi Te Ag As Ca Ca As Ag Ca Ag As Ag As Ca Ca As Ag Ca Ag As Ag As Ca Ca As Ag Ca Ag As Ag As Ca Ca As Ag Ca Ag As", "substrate_atoms": 30, "positions_from_the_learned_potential_A": [[2.14, 3.69, 7.33], [2.13, 1.24, 9.11], [0.0, 2.46, 10.85], [2.13, 3.69, 12.57], [2.13, 1.23, 14.35], [4.26, 2.46, 17.53], [0.0, 0.0, 19.31], [2.13, 1.23, 21.04], [4.26, 2.46, 22.77], [0.0, 0.0, 24.54], [2.13, 1.23, 27.72], [0.0, 2.46, 29.5], [4.24, 0.11, 31.29], [2.12, 1.24, 32.91], [4.25, 2.48, 34.81], [0.01, 0.0, 7.33], [0.01, 4.92, 9.11], [2.13, 6.15, 10.85], [4.26, 7.38, 12.57], [0.0, 4.92, 14.35], [2.13, 6.15, 17.53], [2.13, 3.69, 19.31], [4.26, 4.92, 21.04], [2.13, 6.15, 22.77], [2.13, 3.69, 24.54], [4.26, 4.92, 27.72], [2.13, 6.15, 29.5], [2.13, 3.6, 31.24], [4.25, 4.82, 32.93], [2.14, 6.08, 34.71], [2.2, 6.58, 59.87], [2.2, 4.05, 59.66], [0.08, 2.14, 59.28], [0.07, 5.54, 58.06], [2.21, 0.54, 57.66], [2.21, 3.28, 57.08], [0.08, 1.15, 55.6], [2.21, 6.02, 55.57], [0.08, 4.15, 55.52], [2.21, 3.29, 54.06], [2.21, 0.5, 53.55], [0.08, 5.73, 53.04], [0.08, 2.04, 51.99], [2.21, 4.19, 51.48], [2.21, 6.98, 50.97], [0.08, 4.82, 49.43], [2.2, 2.3, 49.43], [0.08, 0.48, 49.43], [2.21, 6.98, 47.88], [2.21, 4.19, 47.38], [0.08, 2.04, 46.87], [0.08, 5.73, 45.81], [2.21, 0.5, 45.31], [2.21, 3.29, 44.8], [0.08, 1.13, 43.26], [2.2, 5.99, 43.25], [0.08, 4.17, 43.25], [2.21, 3.29, 41.71], [2.2, 0.49, 41.29], [0.07, 5.74, 40.66], [0.07, 2.03, 39.73], [2.19, 4.17, 39.05], [2.2, 6.95, 38.75], [0.05, 4.9, 37.02], [2.2, 2.09, 37.37], [0.07, 0.37, 37.35]], "relaxed_positions_A": [[2.14, 3.69, 7.33], [2.13, 1.24, 9.11], [0.0, 2.46, 10.85], [2.13, 3.69, 12.57], [2.13, 1.23, 14.35], [4.26, 2.46, 17.53], [0.0, 0.0, 19.31], [2.13, 1.23, 21.04], [4.26, 2.46, 22.77], [0.0, 0.0, 24.54], [2.13, 1.23, 27.72], [0.0, 2.46, 29.5], [4.26, 0.13, 31.29], [2.13, 1.24, 32.93], [4.26, 2.38, 34.9], [0.01, 0.0, 7.33], [0.01, 4.92, 9.11], [2.13, 6.15, 10.85], [4.26, 7.38, 12.57], [0.0, 4.92, 14.35], [2.13, 6.15, 17.53], [2.13, 3.69, 19.31], [4.26, 4.92, 21.04], [2.13, 6.15, 22.77], [2.13, 3.69, 24.54], [4.26, 4.92, 27.72], [2.13, 6.15, 29.5], [2.14, 3.62, 31.19], [4.26, 4.77, 32.97], [2.14, 6.09, 34.72], [2.18, 6.57, 59.91], [2.18, 4.04, 59.7], [0.06, 2.13, 59.32], [0.05, 5.53, 58.11], [2.18, 0.53, 57.7], [2.18, 3.27, 57.12], [0.05, 1.14, 55.64], [2.18, 6.01, 55.61], [0.06, 4.14, 55.56], [2.18, 3.28, 54.1], [2.19, 0.49, 53.59], [0.06, 5.72, 53.08], [0.06, 2.03, 52.03], [2.19, 4.18, 51.52], [2.19, 6.97, 51.01], [0.06, 4.81, 49.47], [2.18, 2.29, 49.47], [0.06, 0.47, 49.47], [2.18, 6.97, 47.92], [2.19, 4.18, 47.42], [0.06, 2.03, 46.91], [0.06, 5.72, 45.85], [2.19, 0.49, 45.35], [2.19, 3.28, 44.84], [0.06, 1.12, 43.3], [2.18, 5.98, 43.29], [0.06, 4.16, 43.29], [2.18, 3.28, 41.75], [2.18, 0.48, 41.3], [0.05, 5.72, 40.71], [0.05, 2.01, 39.74], [2.18, 4.17, 39.08], [2.19, 6.91, 38.76], [0.05, 4.87, 37.08], [2.18, 2.07, 37.39], [0.05, 0.35, 37.33]], "largest_force_eV_per_A": 0.045}, "notes_on_the_results": {"warnings": ["Spin–orbit coupling may close or invert Bi₂Te₂S's gap, so its edges may be out by a few tenths of an eV.", "The comparison with measurements had no search of the whole zone, and took every spin–orbit shift from r²SCAN, so it doesn't test how the edges of Bi₂Te₂S and CaAgAs are found here.", "Another pair of endings ties with the first, in this ranking or in the potential's alone, so its values could have come first."], "why_null": "Values of valence_offset_eV, conduction_offset_eV, interface_dipole_eV, alignment and other_endings that aren't known to be sound are left out."}, "run_times": ["structure search with the learned potential PET-MAD and D3 (66 atoms): 160 s on 16 vCPUs (AMD EPYC).", "r²SCAN+rVV10 potentials and edges of a bulk crystal in our DFT code, 2 runs (5 to 9 atoms): 6 to 14 s each on 16 vCPUs (AMD EPYC).", "HSE06 band edges of a bulk crystal in our DFT code, 2 runs (5 to 9 atoms): 12 to 16 s each on 16 vCPUs (AMD EPYC).", "r²SCAN+rVV10 relaxation of a slab in our DFT code, 7 runs (30 to 66 atoms): 35 to 339 s each on 16 vCPUs (Intel Xeon).", "r²SCAN+rVV10 single point of a slab in our DFT code, 7 runs (30 to 66 atoms): 43 to 326 s each on 16 vCPUs (Intel Xeon).", "HSE06 band edges of Bi₂Te₂S, at listed points and over the zone, in our DFT code (5 atoms): 21 s on 16 vCPUs (Intel Xeon).", "HSE06 band edges of Bi₂Te₂S over the zone, without and with spin–orbit coupling, each started from r²SCAN, in our DFT code (5 atoms): 418 s on 16 vCPUs (Intel Xeon).", "HSE06 band edges of CaAgAs, at listed points and over the zone, in our DFT code (9 atoms): 65 s on 16 vCPUs (Intel Xeon).", "HSE06 band edges of CaAgAs over the zone, without and with spin–orbit coupling, each started from r²SCAN, in our DFT code (9 atoms): 1,268 s on 16 vCPUs (Intel Xeon)."]}